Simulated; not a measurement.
{"material": "MgAu2Ga", "structure_type": "space group P6_3/mmc", "space_group": "P6_3/mmc (194)", "method": "Plane-wave PAW DFT, on a perfect, fully ordered crystal. r²SCAN, PBEsol and RPBE each relaxed it at 0 K within its space group, and searched its primitive cell for a lower electronic or magnetic state. Each keeps its own lattice. The main method is r²SCAN, whose lattice and moments any further method takes, with no such search. Spin–orbit coupling is left out unless it's named. The values are thermal means at 295 K over the interpolated bands' Fermi surface, of both spins. ρλ is the resistivity times the mean free path if every state has the same path, and at equal specularity and reflection a lower one usually means that walls and grain boundaries cost less. Its mean is that of the mean conductivity. The ballistic conductance is per area of the named plane. Sheets are counted in the double-zone scheme where the space group sticks bands together. A separate HSE06 run did search for a lower state, and the doubts give its result. These values have no lab check of their own.", "conventional_cell_by_method": {"r²SCAN": {"a_A": 4.3851, "c_A": 8.687}, "PBEsol": {"a_A": 4.3763, "c_A": 8.6148}, "RPBE": {"a_A": 4.4839, "c_A": 8.8609}}, "primitive_cell_in_r²SCAN": {"vectors_A": [[4.3851, 0.0, 0.0], [-2.1926, 3.7976, 0.0], [0.0, 0.0, 8.687]], "fractional_sites": [["Mg", 0.3333, 0.6667, 0.25], ["Mg", 0.6667, 0.3333, 0.75], ["Au", 0.3333, 0.6667, 0.5901], ["Au", 0.6667, 0.3333, 0.0901], ["Au", 0.6667, 0.3333, 0.4099], ["Au", 0.3333, 0.6667, 0.9099], ["Ga", 0.0, 0.0, 0.0], ["Ga", 0.0, 0.0, 0.5]]}, "by_method": {"r²SCAN": {"rho_lambda_1e-16_ohm_m2": {"along a": 11.4, "along c": 26.3, "mean": 14.1}, "ballistic_conductance_1e15_S_m2": {"(0001)": 0.357, "(10-10)": 0.61, "(11-20)": 0.582, "(10-11)": 0.584, "mean over all planes": 0.532}, "area_of_both_spins_per_A2": 21.7, "mean_speed_1e5_m_s": 12.3, "states_per_eV_and_atom": 0.209}, "PBEsol": {"rho_lambda_1e-16_ohm_m2": {"along a": 11.2, "along c": 25.6, "mean": 13.8}, "ballistic_conductance_1e15_S_m2": {"(0001)": 0.365, "(10-10)": 0.625, "(11-20)": 0.598, "(10-11)": 0.598, "mean over all planes": 0.545}, "area_of_both_spins_per_A2": 22.2, "mean_speed_1e5_m_s": 11.7, "states_per_eV_and_atom": 0.224}, "RPBE": {"rho_lambda_1e-16_ohm_m2": {"along a": 11.7, "along c": 31.0, "mean": 14.7}, "ballistic_conductance_1e15_S_m2": {"(0001)": 0.319, "(10-10)": 0.594, "(11-20)": 0.571, "(10-11)": 0.562, "mean over all planes": 0.509}, "area_of_both_spins_per_A2": 20.8, "mean_speed_1e5_m_s": 11.3, "states_per_eV_and_atom": 0.234}, "r²SCAN with spin–orbit coupling": {"rho_lambda_1e-16_ohm_m2": {"along a": 12.0, "along c": 27.7, "mean": 14.7}, "ballistic_conductance_1e15_S_m2": {"(0001)": 0.343, "(10-10)": 0.584, "(11-20)": 0.56, "(10-11)": 0.556, "mean over all planes": 0.508}, "area_of_both_spins_per_A2": 20.7, "mean_speed_1e5_m_s": 11.6, "states_per_eV_and_atom": 0.209}, "LAK": {"rho_lambda_1e-16_ohm_m2": {"along a": 11.5, "along c": 25.9, "mean": 14.1}, "ballistic_conductance_1e15_S_m2": {"(0001)": 0.359, "(10-10)": 0.607, "(11-20)": 0.578, "(10-11)": 0.581, "mean over all planes": 0.53}, "area_of_both_spins_per_A2": 21.6, "mean_speed_1e5_m_s": 12.5, "states_per_eV_and_atom": 0.203}, "TASK": {"rho_lambda_1e-16_ohm_m2": {"along a": 11.4, "along c": 26.0, "mean": 14.1}, "ballistic_conductance_1e15_S_m2": {"(0001)": 0.36, "(10-10)": 0.611, "(11-20)": 0.582, "(10-11)": 0.584, "mean over all planes": 0.533}, "area_of_both_spins_per_A2": 21.7, "mean_speed_1e5_m_s": 13.1, "states_per_eV_and_atom": 0.194}, "HSE06": {"rho_lambda_1e-16_ohm_m2": {"along a": 11.4, "along c": 25.7, "mean": 14.0}, "ballistic_conductance_1e15_S_m2": {"(0001)": 0.361, "(10-10)": 0.614, "(11-20)": 0.585, "(10-11)": 0.589, "mean over all planes": 0.537}, "area_of_both_spins_per_A2": 21.9, "mean_speed_1e5_m_s": 13.5, "states_per_eV_and_atom": 0.194}}, "mean_rho_lambda": {"range_across_methods_as_percent_of_their_mean": 7.0, "over_copper's_in_the_same_functional": {"r²SCAN": 2.15, "PBEsol": 2.11, "RPBE": 2.13, "r²SCAN with spin–orbit coupling": 2.24, "LAK": 2.15, "TASK": 2.14, "HSE06": 2.12}}, "sheets_in_r²SCAN_at_0_K_with_at_least_1_percent_of_the_area": [{"copies": 1, "form": "open", "percent_of_the_area": 66.0, "mean_speed_1e5_m_s": 11.7}, {"copies": 1, "form": "open", "percent_of_the_area": 30.0, "mean_speed_1e5_m_s": 13.7}, {"copies": 1, "form": "closed, around holes", "percent_of_the_area": 3.3, "mean_speed_1e5_m_s": 9.2}], "percent_of_the_projected_states_within_0.1_eV_of_the_Fermi_level_in_r²SCAN": {"Mg s": 3, "Mg p": 4, "Au s": 10, "Au p": 12, "Au d": 16, "Ga s": 9, "Ga p": 46}, "notes_on_the_results": {"doubts": ["In HSE06 the program warned of a possible lower state, with a gap or unpaired spins, though true metals can get that warning too. A search of the primitive cell found none."]}, "run_times": ["r²SCAN relaxation of the crystal, with a search for lower electronic states, in the DFT code (8 atoms): 56 s on 32 vCPUs (Intel Xeon).", "PBEsol relaxation of the crystal, with a search for lower electronic states, in the DFT code (8 atoms): 52 s on 32 vCPUs (Intel Xeon).", "RPBE relaxation of the crystal, with a search for lower electronic states, in the DFT code (8 atoms): 66 s on 32 vCPUs (AMD EPYC 9755).", "r²SCAN Fermi surface, in the DFT code (8 atoms): 35 s on 16 vCPUs (Intel Xeon 6975P-C).", "PBEsol Fermi surface, in the DFT code (8 atoms): 20 s on 16 vCPUs (Intel Xeon 6975P-C).", "RPBE Fermi surface, in the DFT code (8 atoms): 8 s on 16 vCPUs (AMD EPYC 9R45).", "r²SCAN with spin–orbit coupling Fermi surface, in the DFT code (8 atoms): 68 s on 16 vCPUs (Intel Xeon Platinum 8488C).", "LAK Fermi surface, in the DFT code (8 atoms): 21 s on 16 vCPUs (Intel Xeon 6975P-C).", "TASK Fermi surface, in the DFT code (8 atoms): 39 s on 16 vCPUs (Intel Xeon).", "HSE06 Fermi surface, in the DFT code (8 atoms): 55 s on 16 vCPUs (Intel Xeon 6975P-C).", "HSE06 Fermi surface after a search for lower electronic states, in the DFT code (8 atoms): 256 s on 16 vCPUs (Intel Xeon 6975P-C)."]}